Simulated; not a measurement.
{"reaction": "SiBr4 + Al(CH3)2Cl → SiBr3Cl + Al(CH3)2Br", "what": "Exchange of ligands in the gas: Br on Si changes places with Cl on the Al of Al(CH3)2Cl.", "about": "One reaction of two uncharged molecules in the gas. The first is a precursor for atomic layer or chemical vapour deposition, a fragment of one or the product of its earlier exchanges, and the other a co-reactant, etchant, by-product or radical that it may meet. Such reactions run where doses overlap, and are only analogues of those on a surface. The reaction was listed by rule, so the same pair may react faster in another way, and its molecules may never have been made. Each is taken as a monomer, though some, such as BH3 and many of Al's, dimerise. Formulas show which atoms are joined, and no multiple bonds.", "method": {"program": "PySCF 2.15.1, in Gaussian basis sets with density fitting. Elements beyond Kr have scalar-relativistic core potentials, and lighter ones no relativity.", "search": "The learned potential OrbMol-v2 searched each molecule's shapes, conformers and spins. It sought the path from random guesses with the bonds half made, and by drawing the free molecules together, and followed each saddle down on both sides. Isomers of one complex are taken to interconvert freely.", "structures": "The lowest few forms of each molecule and the lowest path's saddles were relaxed in ωB97X-D3(BJ), in def2-TZVP with def2-SVP on C and H. So were that path's intermediates, and the reactants' complex and the deepest one where the potential binds them by over 34 kJ/mol, in one whole spin. That functional also gave the harmonic vibrations (by finite differences), the dipoles, the Mayer bond orders and the Hirshfeld charges, whose free atoms are spherical, spin-restricted Hartree–Fock ones.", "energies": "Single points on those structures in def2-TZVPD, with no counterpoise correction. ωB97M-V is the main method, and each molecule has the spin that is lowest in it. Open shells are unrestricted, and so is a singlet saddle, pair's complex or molecule with a partly filled d shell, where ωB97X-D3(BJ) finds that lower. Those states were tested for stability only in that functional, from which the others start. The d⁰ molecules of Cr, Ru and Os were tested too, unless a doubt says otherwise, but are taken as open shells only where all four functionals prefer that by 8 kJ/mol or more, since exact exchange favours it. Other singlet molecules are restricted and untested. r²SCAN has no exact exchange, and usually puts barriers too low. Spin–orbit coupling is left out, but for the levels of free O, OH and halogen atoms, which are from separate first-order PBE0 runs in our DFT code.", "CCSD(T)": "On restricted Hartree–Fock orbitals with a frozen core, in def2-TZVPP, plus MP2's change on going to def2-QZVPP. It isn't extrapolated to a complete basis. Transition metals' outer s and p shells, and the d shells of Ga to Br and In to I, are correlated in these valence bases with no counterpoise correction, which overbinds their saddles and complexes (by up to 26 kJ/mol, or 39%, in a few tests in MP2).", "thermal_terms": "Ideal gases at 1 bar, of rigid rotors with unscaled harmonic vibrations, each in one conformer. The entropy of modes under about 100 cm⁻¹ is damped by Grimme's formula. All the methods share these terms.", "rates": "Transition-state theory from the free reactants over each saddle, with Eckart's tunnelling. That is in series with their meeting, as hard spheres 5 Å across, and with the products' parting, by detailed balance with such a meeting (or for a single product, with its falling apart at kT/h). They're forward rates, in the limit of high pressure, with any complex in a steady state. An error of 10 kJ/mol changes one eightfold at 300 °C. The shared entropies' error can be tenfold too, and isn't in the spread."}, "known_errors": ["Against measurements on small molecules, ωB97M-V missed three of our five marks. Its reaction enthalpies are off by 7 kJ/mol on average (8%) in 27 cases with no transition metal, which passed, and by 20 (24%) in 14 with one, which missed. Its 16 rates of abstraction are off threefold on average, which passed. Its 12 other rates are off twentyfold, and their changes between like cases by 106%, which missed. The worst are its only two of transition metals: Ti(NMe2)4 with NH3 is ten million times too slow, for no known reason, and Fe(CO)4 with H2, which changes spin, 20,000 times too fast. Its 20 activation energies are off by 7 kJ/mol (42%), which missed. In that order CCSD(T), which lacks that Ti case, is off by 6%, 16%, elevenfold, eightfold and 21%. Four more cases have no calculated rate. Nearly all the rates are of silanes and germanes, and none is of Mo, W, Ru, Rh or Ir, nor of an exchange between centres, a silylation, an addition to an oxo or a transfer of O.", "In 47 random cases with a rate, most of them small, a separate search from other random starts gave one over ten times higher in 1 (2%), by 300,000 times, and over ten times lower in 2.", "DFT refines only the potential's lowest saddle for a stage, unless that fails. "], "molecules": {"SiBr4": {"spin": "singlet", "reacting_bonds": ["Si–Br 2.18 Å, order 1.26"], "charges_e": ["Si +0.25"], "dipole_D": 0.01, "symmetry_number": 12}, "Al(CH3)2Cl": {"spin": "singlet", "reacting_bonds": ["Al–Cl 2.11 Å, order 1.14"], "charges_e": ["Al +0.58"], "dipole_D": 2.18, "symmetry_number": 2}, "SiBr3Cl": {"spin": "singlet", "reacting_bonds": ["Si–Cl 2.02 Å, order 1.26"], "charges_e": ["Si +0.28"], "dipole_D": 0.1, "symmetry_number": 3}, "Al(CH3)2Br": {"spin": "singlet", "reacting_bonds": ["Al–Br 2.27 Å, order 1.12"], "charges_e": ["Al +0.55"], "dipole_D": 2.3, "symmetry_number": 2}}, "reaction_enthalpy_at_298_K_kJ_mol": {"ωB97M-V": -5.1, "PW6B95-D3(BJ)": -3.9, "PBE0-D3(BJ)": -4.4, "r²SCAN-D4": -4.8, "CCSD(T)": -4.5, "range": "1.2 kJ/mol, of values near zero", "signs": "agree"}, "of_which_zero_point_kJ_mol": 0.6, "reaction_entropy_at_298_K_J_mol_K": 12.0, "ωB97M-V_reaction_free_energy_at_1_bar_kJ_mol": {"100 °C": -9.7, "200 °C": -11.2, "300 °C": -12.6, "400 °C": -14.1}, "paths": [{"whole_spin": "singlet", "tries": 128, "path": "The lowest found. A lower one may exist.", "stages": [{"saddle_between": "the reactants' complex and the products' complex, by descents on the potential, whose saddle is like this one", "imaginary_mode_cm-1": "57i", "enthalpy_over_the_free_reactants_at_298_K_kJ_mol": {"ωB97M-V": 59.5, "PW6B95-D3(BJ)": 50.3, "PBE0-D3(BJ)": 49.7, "r²SCAN-D4": 58.7, "range": "9.8 kJ/mol, 18% of their mean size", "signs": "agree"}, "of_which_zero_point_kJ_mol": 3.5, "entropy_at_298_K_J_mol_K": -181.2, "parting": ["Si–Br 2.48 Å, order 0.71", "Al–Cl 2.31 Å, order 0.60"], "forming": ["Si–Cl 2.30 Å, order 0.73", "Al–Br 2.44 Å, order 0.62"], "charge_on_the_first_reactants_atoms_e": -0.03, "structure_Å": "Br 0.00 0.00 0.00; Si -1.84 -1.05 0.55; Br -3.38 -0.59 -1.00; Br -1.61 -3.20 -0.03; Br -1.17 -1.80 2.82; Al -1.69 0.38 3.78; C -2.99 0.16 5.20; H -3.80 -0.53 4.92; H -3.45 1.13 5.47; H -2.51 -0.23 6.12; C -0.12 1.50 3.75; H 0.42 1.43 2.79; H 0.59 1.22 4.55; H -0.38 2.56 3.91; Cl -2.84 0.61 1.79"}]}], "rates": {"°C": [100, 200, 300, 400], "log10_rate_constant_cm3_per_molecule_and_s": {"ωB97M-V": [-24.2, -22.3, -21.0, -20.0], "PW6B95-D3(BJ)": [-22.9, -21.3, -20.2, -19.3], "PBE0-D3(BJ)": [-22.9, -21.2, -20.1, -19.3], "r²SCAN-D4": [-24.1, -22.2, -20.9, -20.0], "range": [1.3, 1.1, 0.9, 0.7]}, "ωB97M-V_log10_chance_per_collision": [-14.6, -12.8, -11.5, -10.6], "ωB97M-V_limited_at_300_°C_by": "a saddle", "ωB97M-V_tunnelling_factor_at_the_highest_saddle": [1.0, 1.0, 1.0, 1.0]}, "run_times": ["search over shapes, conformers and spins, with the learned potential OrbMol-v2, 4 runs (5 to 10 atoms): 11 to 28 s each on 4 vCPUs (AMD EPYC, Intel Xeon).", "ωB97X-D3(BJ) relaxations and vibrations, and single points in four functionals, in PySCF, 2 runs (5 atoms): 250 to 312 s each on 8 vCPUs (AMD EPYC).", "ωB97X-D3(BJ) relaxations and vibrations, and single points in four functionals, in PySCF, 2 runs (10 atoms): 141 to 243 s each on 4 vCPUs (AMD EPYC).", "search for a reaction's path, with the learned potential OrbMol-v2, 2 runs (15 atoms): 352 to 381 s each on 16 vCPUs (AMD EPYC).", "ωB97X-D3(BJ) saddle search and vibrations, and single points in four functionals, in PySCF (15 atoms): 2,579 s on 16 vCPUs (AMD EPYC).", "CCSD(T) in a triple-zeta basis, and MP2 in that and a quadruple-zeta one, in PySCF, 2 runs (5 atoms): 273 to 351 s each on 16 vCPUs (AMD EPYC).", "CCSD(T) in a triple-zeta basis, and MP2 in that and a quadruple-zeta one, in PySCF, 2 runs (10 atoms): 167 to 348 s each on 8 vCPUs (AMD EPYC)."]}